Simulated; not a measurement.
{"property": "cleavage with guests", "host": "Ru", "host_structure": "hcp", "plane": "(0 0 0 1)", "guest": "Zn on Ru sites", "coverage": "3.95 per nm², which is 1 in 4 of the plane's own cells", "series": ["The cleavage of hcp Ru on (0 0 0 1), with guests on Ru sites, 1 in 4 cells", "The cleavage of hcp Ru on (0 0 0 1), with Zn on Ru sites"], "definition": "The guests lie in an ordered sheet at the cut. The work of separation is the energy to part the crystal at a cut, per unit area, and so is the sum of the two new faces' energies. The rigid one moves the two sides apart with no atom relaxed, and the traction is its slope with the opening. The relaxed work's change for each guest is the guest's energy on the new face less that in the crystal, which is the segregation energy in Rice and Wang's theory of embrittlement. A negative one weakens the crystal. The number of guests is fixed, as in a fast fracture, and every cell is neutral. The relaxed work takes them from their lowest form in the crystal to their lowest on a face, and the rigid one parts the crystal as it has relaxed around them. The rigid values are those of one cut. The cut one layer further along, or one that leaves the guests on the other half, can be weaker. Other defects of the same atoms in the crystal, such as an interstitial guest beside a vacancy, weren't searched, and may be lower. The z axis is the plane's normal, so a slab's upper face is (0 0 0 1).", "method": "r²SCAN in VASP 6.6.1 (a patched build), on 32 sites that are 17.0 Å thick, in a cell of 5.41 × 5.41 Å at 60°, with about 12.5 Å of vacuum once they're apart. The learned potential PET-MAD ranked the plane's cuts, of which r²SCAN's lowest was taken, and searched the clean faces for a reconstruction in this cell. It then relaxed the guest from the faces' outermost Ru sites, and from each sort of Ru site in the crystal, in 22 relaxations. r²SCAN relaxed the lowest forms, and every value and structure here is DFT's. In the crystal the plane's lattice and the cell's lean were held, and its height relaxed on the coarser mesh, so the traction at no opening isn't quite zero. The guest was given no moment of its own in its relaxations. In the guest's relaxations, the host's own atoms were given moments only on a face whose clean form has some. Proposed forms in which a layer peels off, or a whole dense plane of a clean face slides onto other sites, were left out, since in a metastable crystal they begin another phase. The slab's middle, with 8 of its atoms, was held as in the crystal. The rest was relaxed on 25 k-points, and the energy is on 75 k-points, with Methfessel–Paxton smearing of 0.16 eV and, where its faces differ, a dipole correction. A relaxation had that only if the slab has a gap and its two vacuum levels differ by over 1 eV. The closed cell has the same points in the plane, and its cut was opened by lengthening its third vector, with fewer points along that as it opens, which can move the curve's tail by up to 3% of the work. All values are from plane waves to 600 eV and the PAW datasets Ru_sv_GW and Zn_GW. Stresses were corrected for the basis's Pulay stress. Moments, parallel on each face, were tried on any d elements among the atoms that lose bonds. A magnetic state is given if it's over 4 meV lower, so where moments are just setting in, a traction can be too high by a few per cent of the peak. PBEsol, RPBE and r²SCAN+rVV10 repeated the key energies, and the traction at r²SCAN's peak, as single points on its structures, strained to their own lattices, but for r²SCAN+rVV10, which is on r²SCAN's. The other functionals had the starting moments of r²SCAN's magnetic states, and tried no others. Bader's charges are from critic2. Neighbours are listed out to 3.22 Å, or to 1.22 times the nearest one's distance if that is more, and gaps are those on the k-mesh. There is no spin–orbit coupling, zero-point motion or temperature.", "known_errors": "On the cases calculated so far, the main method missed its check against published measurements, most of them taken from abstracts or at second hand: against solutes' measured enthalpies of segregation to elements' surfaces, the sign was right in 63 of 69. The size was off by 85% (0.33 eV) at the median of 30, and typically 1.7 times the measured one, and the order was right in 87% of the pairs whose measurements differ by over 30%. In a few tests, a finer k-mesh, a thicker slab or single points in a second code, our DFT code, moved a guest's change in the relaxed work by about 0.01 eV, or under 1% of its cell's work. A harder search of 9 random cases moved none by over 0.01 eV. Those forms are included, but a face, or a guest on a site, may have a lower one too. The changes in the rigid work and the traction depend far more on the guest's form, and on how it lies to the cut: with N in AlN, two equally low forms give the first as 0.0 and −1.0 eV. ", "doubts": ["Some of these results are doubtful; see the notes after them."], "change_in_the_relaxed_work_eV_per_guest": {"r2SCAN": -1.29, "PBEsol": -1.35, "RPBE": -1.26, "r2SCAN+rVV10": -1.32}, "agreement_on_that_change": "The methods agree on the sign. They span 0.09 eV, or 7% of their mean size.", "change_in_the_relaxed_work_percent": {"r2SCAN": -14.2, "PBEsol": -14.1, "RPBE": -16.1, "r2SCAN+rVV10": -12.8}, "change_in_the_rigid_work_eV_per_guest": {"r2SCAN": -1.32, "PBEsol": -1.36, "RPBE": -1.26, "r2SCAN+rVV10": -1.37}, "change_in_the_peak_traction_percent": {"r2SCAN": -13.4, "PBEsol": -12.9, "RPBE": -14.3, "r2SCAN+rVV10": -12.9}, "agreement_on_the_traction's_change": "The methods agree on the sign. They span 1.4 percentage points, or 10% of their mean size.", "relaxed_work_of_separation_J_per_m2": {"with_guests": {"r2SCAN": 4.92, "PBEsol": 5.26, "RPBE": 4.09, "r2SCAN+rVV10": 5.69}, "clean": {"r2SCAN": 5.74, "PBEsol": 6.12, "RPBE": 4.87, "r2SCAN+rVV10": 6.53}}, "peak_traction_GPa": {"with_guests": {"r2SCAN": 34.3, "PBEsol": 36.7, "RPBE": 29.9, "r2SCAN+rVV10": 36.6}, "clean": {"r2SCAN": 39.6, "PBEsol": 42.1, "RPBE": 34.9, "r2SCAN+rVV10": 42.0}}, "cut": {"bonds_broken_in_the_cell": "12 Ru–Ru of 2.64 Å", "outermost_atoms": "4 Ru on both faces", "gap_between_its_atomic_planes_ang": 2.13}, "perfect_crystal_r2SCAN": {"space_group": "P6_3/mmc (194)", "conventional_cell_to_which_the_indices_refer": {"a_ang": 2.704, "c_ang": 4.26, "gamma": 120.0}, "atoms": [{"element": "Ru", "neighbours_ang": "6 Ru at 2.641, 6 Ru at 2.704", "bader_charge_e": 0.0}]}, "guest_in_the_crystal_r2SCAN": {"distance_from_the_cut's_middle_ang": 1.08, "neighbours_ang": "6 Ru at 2.673, 6 Ru at 2.704", "bader_charge_e": 0.38, "expansion_along_the_normal_on_the_coarser_mesh_ang": -0.02, "that_on_the_finer_mesh_estimated_from_its_remaining_stress_ang": 0.03, "starts_on_the_coarser_mesh": [{"start": "one of the search's", "ended": "as the one given"}], "structure": {"cell_ang": [[5.408, 0.0, 0.0], [2.704, 4.684, 0.0], [0.0, 0.0, 17.019]], "atoms_ang": ["Ru -1.352 -0.782 1.105", "Ru -1.352 0.781 3.190", "Ru -1.352 -0.778 5.325", "Ru -1.352 0.781 7.446", "Ru -1.352 -0.778 9.567", "Ru -1.352 0.781 11.702", "Ru -1.352 -0.782 13.787", "Ru 0.001 1.562 1.105", "Ru -0.006 3.126 3.202", "Ru -0.003 1.560 5.325", "Ru 0.000 3.122 7.446", "Ru -0.003 1.560 9.567", "Ru -0.006 3.126 11.689", "Ru 0.001 1.562 13.787", "Ru -0.010 3.128 15.955", "Ru 1.352 -0.781 1.043", "Ru 1.352 0.774 3.202", "Ru 1.352 -0.781 5.310", "Ru 1.352 0.781 7.446", "Ru 1.352 -0.781 9.581", "Ru 1.352 0.774 11.689", "Ru 1.352 -0.781 13.848", "Ru 1.352 0.769 15.955", "Ru 2.703 1.562 1.105", "Ru 2.710 3.126 3.202", "Ru 2.707 1.560 5.325", "Ru 2.704 3.122 7.446", "Ru 2.707 1.560 9.567", "Ru 2.710 3.126 11.689", "Ru 2.703 1.562 13.787", "Ru 2.714 3.128 15.955", "Zn -1.352 0.781 15.955"]}}, "guest_on_a_face_r2SCAN": {"face": "upper", "height_over_the_host's_outermost_atom_ang": 0.25, "neighbours_ang": "6 Ru at 2.716, 3 Ru at 2.788", "bader_charge_e": 0.26, "work_function_eV": {"upper_face": 4.84, "lower_face": 5.0}, "starts_on_the_coarser_mesh": [{"start": "one of the search's", "ended": "as the one given"}], "structure": {"cell_ang": [[5.408, 0.0, 0.0], [2.704, 4.684, 0.0], [0.0, 0.0, 27.4]], "atoms_ang": ["Ru -1.345 -0.789 6.337", "Ru -1.346 0.777 8.390", "Ru -1.349 -0.784 10.514", "Ru -1.352 0.781 12.641", "Ru -1.352 -0.781 14.771", "Ru -1.356 0.783 16.901", "Ru -1.357 -0.758 18.994", "Ru 0.011 1.559 6.337", "Ru 0.004 3.120 8.377", "Ru 0.005 1.560 10.514", "Ru 0.000 3.123 12.641", "Ru 0.000 1.561 14.771", "Ru -0.008 3.127 16.886", "Ru -0.022 1.555 18.994", "Ru 0.002 3.122 21.066", "Ru 1.359 -0.785 6.341", "Ru 1.358 0.774 8.377", "Ru 1.355 -0.782 10.522", "Ru 1.352 0.781 12.641", "Ru 1.352 -0.781 14.771", "Ru 1.348 0.776 16.888", "Ru 1.348 -0.778 19.035", "Ru 1.334 0.782 21.068", "Ru 2.708 1.559 6.338", "Ru 2.713 3.121 8.377", "Ru 2.706 1.560 10.515", "Ru 2.704 3.123 12.641", "Ru 2.704 1.561 14.771", "Ru 2.707 3.128 16.888", "Ru 2.713 1.556 18.996", "Ru 2.694 3.137 21.068", "Zn -1.368 0.790 21.317"]}}, "clean_slab_r2SCAN": {"work_function_eV": 4.99, "largest_move_from_the_crystal's_sites_ang": 0.09}, "rigid_opening_with_guests_r2SCAN": {"columns": ["opening_ang", "energy_J_per_m2", "traction_GPa", "largest_moment_muB"], "rows": ["0 | 0.0 | -0.43 | –", "0.25 | 0.423 | 28.6 | –", "0.45 | 1.038 | 33.8 | 0.51", "0.55 | 1.379 | 34.3 | 0.53", "0.65 | 1.718 | 33.8 | 0.53", "0.9 | 2.512 | 29.6 | 0.53", "1.4 | 3.702 | 18.5 | 0.54", "2.2 | 4.635 | 6.71 | 0.57", "apart | 5.084 | – | 0.48"]}, "rigid_opening_clean_r2SCAN": {"columns": ["opening_ang", "energy_J_per_m2", "traction_GPa"], "rows": ["0 | 0.0 | 0.15", "0.25 | 0.514 | 33.9", "0.45 | 1.261 | 39.5", "0.5 | 1.456 | 39.6", "0.65 | 2.04 | 38.6", "0.9 | 2.95 | 34.0", "1.4 | 4.334 | 21.6", "2.2 | 5.421 | 7.57", "apart | 5.916 | –"]}, "notes_on_the_results": {"doubts": ["From either of two starts, a single point for PBEsol's value kept under half the moments of the state that it repeats, so it may be another magnetic state's.", "From either of two starts, a single point for RPBE's value kept under half the moments of the state that it repeats, so it may be another magnetic state's.", "r²SCAN gave the host's atoms at the faces moments of up to 0.48 μB, though the crystal isn't a magnet. It tends to overstate metals' magnetism."]}, "run_times": ["r²SCAN relaxation of the crystal, in VASP (2 atoms): 491 s on 16 vCPUs (AMD EPYC).", "a search of cuts and their faces on the learned potential PET-MAD (8 atoms): 147 s on 16 vCPUs (AMD EPYC).", "r²SCAN relaxation of a slab, in VASP (8 atoms): 353 s on 16 vCPUs (AMD EPYC).", "r²SCAN trial of moments, in VASP (8 atoms): 485 s on 16 vCPUs (AMD EPYC).", "r²SCAN relaxation of a slab, from a shake, in VASP (8 atoms): 817 s on 16 vCPUs (AMD EPYC).", "a search of faces in a wider cell on the learned potential PET-MAD (32 atoms): 318 s on 16 vCPUs (AMD EPYC).", "r²SCAN relaxation of a slab, in VASP, 2 runs (32 atoms): 569 to 3,110 s each on 32 vCPUs (AMD EPYC, Intel Xeon).", "r²SCAN trial of moments, in VASP (32 atoms): 3,075 s on 32 vCPUs (AMD EPYC).", "r²SCAN relaxation of a slab, from a shake, in VASP (32 atoms): 7,187 s on 32 vCPUs (AMD EPYC).", "a search of a guest's sites on the learned potential PET-MAD (32 atoms): 119 s on 16 vCPUs (AMD EPYC).", "r²SCAN single point of the closed cell, in VASP, 3 runs (32 atoms): 388 to 1,380 s each on 32 vCPUs (AMD EPYC, Intel Xeon).", "r²SCAN single point of a slab, in VASP, 4 runs (32 atoms): 1,122 to 4,469 s each on 32 vCPUs (AMD EPYC).", "r²SCAN single point of a partly opened cut, in VASP, 14 runs (32 atoms): 675 to 4,948 s each on 32 vCPUs (AMD EPYC, Intel Xeon).", "PBEsol relaxation of the crystal, in VASP (2 atoms): 73 s on 16 vCPUs (AMD EPYC).", "PBEsol single point of the closed cell, in VASP, 2 runs (32 atoms): 603 to 621 s each on 32 vCPUs (AMD EPYC).", "PBEsol single point of a slab, in VASP, 5 runs (32 atoms): 513 to 2,399 s each on 32 vCPUs (AMD EPYC, Intel Xeon).", "PBEsol single point of a partly opened cut, in VASP, 3 runs (32 atoms): 635 to 2,328 s each on 32 vCPUs (AMD EPYC).", "RPBE relaxation of the crystal, in VASP (2 atoms): 80 s on 16 vCPUs (AMD EPYC).", "RPBE single point of the closed cell, in VASP, 2 runs (32 atoms): 591 to 649 s each on 32 vCPUs (AMD EPYC).", "RPBE single point of a slab, in VASP, 5 runs (32 atoms): 513 to 2,650 s each on 32 vCPUs (AMD EPYC, Intel Xeon).", "RPBE single point of a partly opened cut, in VASP, 3 runs (32 atoms): 788 to 2,691 s each on 32 vCPUs (AMD EPYC, Intel Xeon).", "r²SCAN+rVV10 single point of the closed cell, in VASP, 2 runs (32 atoms): 766 to 946 s each on 32 vCPUs (AMD EPYC).", "r²SCAN+rVV10 single point of a slab, in VASP, 4 runs (32 atoms): 769 to 3,121 s each on 32 vCPUs (AMD EPYC).", "r²SCAN+rVV10 single point of a partly opened cut, in VASP, 2 runs (32 atoms): 1,291 to 2,522 s each on 32 vCPUs (AMD EPYC, Intel Xeon).", "r²SCAN relaxation of the crystal with its guest, in VASP (32 atoms): 1,566 s on 32 vCPUs (AMD EPYC)."]}